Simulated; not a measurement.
{"material": "amorphous Sb₂₃Si₁₈Ge₁₂Te₂₆.₃Se₂₀.₇", "family": "chalcogenide glasses", "design": {"Ge": 12, "As": 0, "Sb": 23, "Si": 18, "Ga": 0, "chalcogens": {"Te": 56, "Se": 44}}, "nominal_atomic_percent": {"Sb": 23, "Si": 18, "Ge": 12, "Te": 26.32, "Se": 20.68}, "method": "One small cell of this glass, which a learned potential quenched from the melt. r²SCAN-D3 in the DFT code relaxed the atoms without spin, in a cell whose volume the potential had set, and HSE06 was run on the result. A gap lies between a cell's highest filled and lowest empty levels at Γ. The gap without tail states leaves about four orbitals per hundred atoms out of each band. The formation energy is from the elements' crystals, with no correction. The quench is many orders of magnitude faster than any real melt's, and the glass has no hydrogen or pores, so a deposited film may be denser or lighter. This composition may crystallise or unmix when it is really melted. In tests r²SCAN-D3 lowered the potential's resting cells by 20 to 75 meV/atom, so the potential's structures are approximate.", "check_against_measurements": "None of these values has been checked against measurements.", "atoms_in_the_cell": {"Ge": 9, "Sb": 18, "Se": 16, "Si": 14, "Te": 21}, "shows_crystalline_order": false, "formation_energy_ev_per_atom": -0.034, "r2scan_gap_ev": 0.661, "r2scan_gap_without_tail_states_ev": 1.186, "hse06_gap_ev": 0.898, "hse06_gap_without_tail_states_ev": 1.52, "relaxation": {"converged": true, "steps": 17, "energy_change_ev": -1.924, "largest_force_left_ev_per_angstrom": 0.066}, "structure_from_the_learned_potential": {"cubic_cell_side_angstrom": 13.623, "positions_angstrom": {"Ge": [[8.651, 4.512, 5.837], [11.142, 12.282, 9.094], [11.427, 2.877, 3.92], [9.922, 0.178, 0.324], [13.467, 6.695, 11.358], [8.108, 12.651, 12.633], [4.324, 13.424, 5.712], [2.693, 0.767, 2.472], [2.257, 1.525, 12.35]], "Sb": [[6.261, 0.828, 13.398], [11.862, 4.646, 8.159], [11.89, 10.473, 11.015], [0.933, 10.979, 11.884], [1.932, 9.085, 9.862], [7.796, 10.213, 0.117], [0.592, 1.092, 8.694], [3.438, 12.021, 1.367], [2.307, 1.613, 6.332], [8.318, 2.414, 7.937], [12.809, 8.348, 9.313], [10.162, 1.135, 9.867], [10.852, 9.54, 6.514], [9.109, 13.619, 2.872], [11.847, 10.822, 1.812], [6.306, 12.874, 2.169], [1.073, 5.406, 7.984], [0.313, 10.673, 3.874]], "Se": [[11.767, 4.235, 1.89], [5.27, 5.109, 3.784], [8.896, 11.216, 9.126], [12.178, 2.147, 7.442], [3.163, 3.143, 10.803], [4.576, 6.317, 0.446], [1.909, 10.985, 7.744], [6.101, 8.67, 3.056], [8.139, 5.143, 10.874], [3.794, 11.337, 4.639], [9.018, 8.688, 11.962], [5.109, 7.254, 10.266], [8.277, 7.412, 7.988], [2.143, 7.039, 11.694], [8.887, 10.358, 4.881], [5.422, 9.743, 12.832]], "Si": [[8.131, 8.359, 4.12], [7.649, 6.781, 5.842], [6.821, 6.123, 9.252], [8.205, 13.056, 10.296], [7.948, 6.774, 12.546], [8.276, 6.042, 1.193], [5.374, 6.277, 5.79], [6.104, 12.944, 7.273], [3.67, 10.162, 6.616], [6.128, 6.535, 2.161], [5.741, 7.502, 12.474], [9.558, 4.031, 1.444], [0.063, 9.567, 0.363], [1.196, 3.437, 9.714]], "Te": [[13.501, 0.55, 11.655], [1.76, 4.301, 5.53], [11.182, 5.236, 5.424], [12.952, 4.102, 11.327], [3.945, 13.055, 12.341], [6.071, 0.638, 9.458], [12.443, 7.388, 0.003], [3.265, 7.72, 5.989], [11.99, 12.106, 6.61], [12.848, 8.328, 4.927], [1.892, 9.108, 2.054], [5.862, 10.5, 7.848], [8.537, 2.844, 3.473], [5.05, 1.385, 3.686], [12.531, 13.409, 0.991], [2.093, 2.783, 0.973], [9.423, 2.592, 12.998], [0.753, 0.58, 4.252], [9.844, 7.675, 2.371], [8.286, 0.13, 6.272], [5.444, 4.582, 7.733]]}}, "structure_relaxed_by_dft": {"cubic_cell_side_angstrom": 13.623, "positions_angstrom": {"Ge": [[8.702, 4.44, 5.704], [11.027, 12.405, 9.073], [11.248, 2.319, 3.999], [9.774, 0.23, 0.216], [13.492, 6.666, 11.314], [8.187, 12.554, 12.47], [4.026, 13.564, 5.69], [2.583, 1.002, 2.279], [2.499, 1.759, 12.292]], "Sb": [[6.338, 0.541, 13.579], [11.996, 4.597, 8.154], [11.831, 10.637, 11.001], [0.918, 10.777, 11.872], [1.948, 9.001, 9.763], [8.249, 10.217, 0.233], [0.721, 1.058, 8.992], [2.604, 12.269, 1.111], [1.848, 1.5, 6.168], [8.166, 2.635, 7.799], [12.744, 8.432, 9.352], [10.045, 1.299, 9.699], [10.941, 9.641, 6.674], [8.732, 13.288, 2.567], [11.612, 10.554, 1.547], [5.833, 12.539, 2.2], [1.192, 5.417, 7.953], [0.003, 10.57, 3.691]], "Se": [[11.695, 3.609, 1.92], [5.442, 5.132, 3.987], [8.865, 11.233, 9.033], [12.261, 1.992, 7.734], [3.415, 3.251, 10.653], [4.677, 6.407, 0.637], [2.083, 11.31, 7.819], [6.461, 8.607, 3.154], [7.867, 5.23, 11.068], [3.419, 11.543, 4.55], [9.273, 8.623, 12.039], [5.329, 7.921, 10.541], [8.279, 7.679, 8.209], [2.2, 6.816, 11.395], [9.194, 10.32, 4.805], [5.655, 9.923, 13.374]], "Si": [[8.426, 8.248, 4.31], [7.857, 6.785, 6.117], [6.745, 6.469, 9.468], [8.137, 13.12, 10.107], [8.033, 6.843, 12.741], [8.447, 5.933, 1.305], [5.518, 6.537, 5.87], [5.949, 13.007, 7.147], [3.611, 10.357, 6.525], [6.302, 6.471, 2.291], [5.874, 7.732, 12.78], [9.467, 3.771, 1.467], [13.536, 9.309, 0.249], [1.37, 3.502, 9.679]], "Te": [[0.108, 0.82, 11.801], [2.293, 4.24, 5.644], [11.334, 4.806, 5.367], [13.039, 4.06, 11.24], [3.856, 13.107, 12.381], [5.748, 0.252, 9.494], [12.585, 6.977, 0.081], [3.319, 7.92, 5.757], [11.984, 12.224, 6.621], [12.841, 8.303, 5.125], [1.666, 8.972, 2.089], [6.044, 10.499, 7.174], [8.418, 2.497, 3.447], [4.942, 1.296, 3.597], [12.316, 13.174, 0.873], [2.584, 3.139, 0.832], [9.357, 2.638, 12.854], [0.441, 0.936, 3.843], [10.092, 7.327, 2.619], [8.077, 0.304, 6.15], [5.286, 5.007, 7.938]]}}, "run_times": ["a learned potential's quench at 0.5 K/ps in LAMMPS, 4 melts to a run, 4 runs (399 to 401 atoms): 5,082 to 7,469 s each on 4 vCPUs (AMD EPYC).", "a learned potential's quench of 6 small cells in LAMMPS (79 atoms): 197 s on 4 vCPUs (AMD EPYC).", "r²SCAN-D3 relaxation, 6 runs (77 to 80 atoms): 121 to 629 s each on 16 vCPUs (AMD EPYC, Intel Xeon).", "r²SCAN-D3 single point, 6 runs (77 to 80 atoms): 13 to 20 s each on 16 vCPUs (AMD EPYC, Intel Xeon).", "HSE06 single point, 6 runs (77 to 80 atoms): 25 to 80 s each on 16 vCPUs (AMD EPYC)."]}